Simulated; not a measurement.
{"series": "On bare CuO(111), a reagent converts the oxide: one Cu atom leaves with Cl ligands, and the rest of the reagent stays", "what_changes": "the reagent", "about": "These values are gathered from the members' own records, and the series may have further members that aren't given here. A pair of members is compared in the methods that have both. The methods disagree on it if two put it in opposite orders, each by more than any stated margin, and it's otherwise too close to tell if one is within that margin. Signs are counted likewise. A percentage is null where the mean size is within the margin. Agreement between methods doesn't show that they're right.", "quantities": [{"quantity": "the energy of the conversion, in eV", "methods_and_checks": ["A model of a step in thermal atomic layer etching. Materials and reagents are varied systematically, so this pair needn't be a known or workable etch. Each value is the energy of its equation's right side less the left, so a large positive one is a very unfavourable step. What isn't in square brackets is a gas. Each gas is the one written molecule, though some would condense or form dimers, as those of Al and Ga do strongly. A conversion counts from the free reagent and the bare surface, so it includes the binding of all that stays. The merely adsorbed reagent may lie far lower, so a negative value doesn't show that the oxide is etched. Plane-wave PAW DFT, with no zero-point terms. Learned potentials proposed the structures, r²SCAN+rVV10 converged them, and any other method is a single point on those. RPBE has no dispersion term, so can put a state that dispersion binds, as it does a large adsorbed molecule, far too high. This sort of step hasn't been checked against measurements on surfaces. With two or more ligands on the atom, one search alone can miss a far lower form. "], "members": [{"member": "AlCl₃", "note": "[surface] + AlCl₃ → [converted surface, 1 Cl] + CuCl₂. RPBE and rev-vdW-DF2 are less sure here. Its own record lists a doubt.", "r²SCAN+rVV10": -0.89, "HSE06-D3(BJ)": -1.39, "rev-vdW-DF2": -0.39, "RPBE": -0.29}, {"member": "BCl₃", "note": "[surface] + BCl₃ → [converted surface, 1 Cl] + CuCl₂. RPBE and rev-vdW-DF2 are less sure here. Its own record lists a doubt.", "r²SCAN+rVV10": -1.41, "HSE06-D3(BJ)": -1.66, "rev-vdW-DF2": -1.04, "RPBE": -1.31}, {"member": "SiCl₄", "note": "[surface] + SiCl₄ → [converted surface, 2 Cl] + CuCl₂. In r²SCAN+rVV10 another spin of the surface lies within 0.3 eV, which the other methods didn't calculate and may prefer. In the converted surface, 1 of the surface's own O has changed site. That state's energy includes this, on which the methods can differ much. RPBE and rev-vdW-DF2 are less sure here. Its own record lists a doubt.", "r²SCAN+rVV10": -2.12, "HSE06-D3(BJ)": -1.85, "rev-vdW-DF2": -1.66, "RPBE": -1.37}, {"member": "TiCl₄", "note": "[surface] + TiCl₄ → [converted surface, 2 Cl] + CuCl₂. In r²SCAN+rVV10 another spin of the surface lies within 0.3 eV, which the other methods didn't calculate and may prefer. RPBE and rev-vdW-DF2 are less sure here. Its own record lists a doubt.", "r²SCAN+rVV10": -1.12, "HSE06-D3(BJ)": -1.6, "rev-vdW-DF2": -0.56, "RPBE": -0.21}, {"member": "ZrCl₄", "note": "[surface] + ZrCl₄ → [converted surface, 2 Cl] + CuCl₂. RPBE and rev-vdW-DF2 are less sure here. Its own record lists a doubt.", "r²SCAN+rVV10": -1.45, "HSE06-D3(BJ)": -1.92, "rev-vdW-DF2": -0.85, "RPBE": -0.25}], "agreement": {"margin": 0.03, "all methods but RPBE": {"on_each_member's_sign": {"agree": 5, "disagree": 0}, "on_each_pair's_order": {"agree": 8, "disagree": 2}}, "all methods": {"on_each_member's_sign": {"agree": 5, "disagree": 0}, "on_each_pair's_order": {"agree": 6, "disagree": 4}}, "HSE06-D3(BJ) against r²SCAN+rVV10": {"on_each_member's_sign": {"agree": 5, "disagree": 0}, "on_each_pair's_order": {"agree": 9, "disagree": 1}, "mean_difference": -0.286, "mean_absolute_difference_as_percent_of_the_mean_size": 28.2, "mean_absolute_difference_in_changes_between_members_as_percent_of_their_mean_size": 63.4}, "rev-vdW-DF2 against r²SCAN+rVV10": {"on_each_member's_sign": {"agree": 5, "disagree": 0}, "on_each_pair's_order": {"agree": 9, "disagree": 1}, "mean_difference": 0.498, "mean_absolute_difference_as_percent_of_the_mean_size": 35.6, "mean_absolute_difference_in_changes_between_members_as_percent_of_their_mean_size": 20.1}, "RPBE against r²SCAN+rVV10": {"on_each_member's_sign": {"agree": 5, "disagree": 0}, "on_each_pair's_order": {"agree": 7, "disagree": 3}, "mean_difference": 0.712, "mean_absolute_difference_as_percent_of_the_mean_size": 50.9, "mean_absolute_difference_in_changes_between_members_as_percent_of_their_mean_size": 90.0}}}]}